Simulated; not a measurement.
{"formula": "RbVS2", "space_group": "C2/c", "property": "magnetic ground state among collinear orders", "method": {"name": "r²SCAN+rVV10", "program": "dft", "known_error": "On insulators without a U in our tests, it told rightly whether a magnet has a net moment or is an antiferromagnet in 124 of 135, missed measured ordered moments by 0.4 μB on average, and gave an order to 9 of 22 that really have none. Its competing phases and elements may have used any of our builds. Put on one zero, their energies agreed within 0.13 meV per atom in nine of ten, but about one magnetic run in fifty ended in another state."}, "notes": ["The moments are spins alone, and a site's is that within a sphere whose radius is about 0.4 of its atom's shortest bond.", "A label such as V2 counts that element's sites, in the structure's order.", "Without a U, the gap in r²SCAN+rVV10 of a compound with moments on an open d shell can be several times too narrow."], "caution": "Some of these results are doubtful; see the notes after them.", "values": {"magnetic_order": "antiferromagnetic", "kind_of_order_is_decided_in_this_method": true, "net_moment_μB_per_formula_unit": 0.0, "site_moments_μB": {"V2": [1.07, -1.07], "V1": [1.4, -1.4], "S1": [0.07, -0.07]}, "list_of_orders": [{"order": "the ground state's order (spins opposed in half of the V–V pairs at 2.85 Å, half at 6.54 Å and 3/8 at 6.84 Å)", "energy_meV_per_magnetic_atom": -108}, {"order": "spins opposed in half of the V–V pairs at 2.85 Å, half at 6.54 Å and 5/8 at 6.84 Å", "energy_meV_per_magnetic_atom": -107}, {"order": "spins opposed in all of the V–V pairs at 2.85 Å, all at 6.54 Å and half at 6.84 Å (0.6 μB on V)", "energy_meV_per_magnetic_atom": -72}, {"order": "spins opposed in none of the V–V pairs at 2.85 Å, all at 6.54 Å and half at 6.84 Å (0.2 to 1.4 μB on V)", "energy_meV_per_magnetic_atom": -44}, {"order": "parallel spins (1.6 μB on V)", "energy_meV_per_magnetic_atom": 0}]}, "structure": {"cell": {"a": 13.085, "b": 5.701, "c": 13.348, "beta": 118.95}, "sites": [["Rb", "8f", 0.1817, 0.1126, 0.1025], ["V", "4e", 0, 0.3597, 0.25], ["V", "4e", 0, 0.8737, 0.25], ["S", "8f", 0.0365, 0.379, 0.643], ["S", "8f", 0.1524, 0.1133, 0.3508]], "relaxed_in": "r²SCAN+rVV10", "starting_structure": "a guess, made by putting other elements into another crystal's structure, and relaxing or resizing it with learned potentials"}, "ground_state": {"method": "r²SCAN+rVV10", "program": "dft", "energy_above_hull_meV_per_atom": 73}, "notes_on_the_results": {"notes": ["By their coarse meshes of k-points, the list's energies can be several meV off.", "The crystal's relaxation began in space group Fddd with 16 atoms in the primitive cell, and didn't keep that symmetry.", "Spins are opposed in all of the V1–V2 pairs at 2.77 Å and in none at 2.93 Å.", "This is the lowest state found from 25 collinear starts. The list's distances and energies, per V, are from rougher runs with fewer k-points, on one structure close to the final one. With the two compared states relaxed and with the full k-points, this state lies 23 meV per V below the state without moments. The list leaves out further states, from +0.3 up. In the list, the state at 0 is a metal."]}}